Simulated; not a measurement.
{"series": "Competing phases: perovskite BiMO₃, stress-free", "what_changes": "M", "about": "These values are gathered from the members' own records, and the series may have further members that aren't given here. A pair of members is compared in the methods that have both. The methods disagree on it if two put it in opposite orders, each by more than any stated margin, and it's otherwise too close to tell if one is within that margin. Signs are counted likewise. A percentage is null where the mean size is within the margin. Agreement between methods doesn't show that they're right.", "quantities": [{"quantity": "the 4H hexagonal phase's energy over the perovskite one's, in meV per formula unit", "methods_and_checks": ["DFT in VASP at 0 K, in small ordered cells, from structures that the learned potential PET-MAD proposed. Each functional has its own relaxations, but for HSE06, which is on the r²SCAN+rVV10 structures. For such cells it has no check against measurements."], "members": [{"member": "Al", "r²SCAN+rVV10": 206.0, "PBEsol": 245.1, "LDA": 327.5, "HSE06": 47.4}, {"member": "Sc", "note": "The perovskite cell ends in another form in the LDA than in r²SCAN+rVV10 and PBEsol, so their values are for different structures, in which some distances differ by about 0.6 Å or more, even at one volume.", "r²SCAN+rVV10": 384.9, "PBEsol": 342.0, "LDA": 387.5, "HSE06": 289.8}], "agreement": {"margin": 1.5, "all methods": {"on_each_member's_sign": {"agree": 2, "disagree": 0}, "on_each_pair's_order": {"agree": 1, "disagree": 0}}, "PBEsol against r²SCAN+rVV10": {"on_each_member's_sign": {"agree": 2, "disagree": 0}, "on_each_pair's_order": {"agree": 1, "disagree": 0}, "mean_difference": -1.9, "mean_absolute_difference_as_percent_of_the_mean_size": 13.9, "mean_absolute_difference_in_changes_between_members_as_percent_of_their_mean_size": 45.8}, "LDA against r²SCAN+rVV10": {"on_each_member's_sign": {"agree": 2, "disagree": 0}, "on_each_pair's_order": {"agree": 1, "disagree": 0}, "mean_difference": 62.1, "mean_absolute_difference_as_percent_of_the_mean_size": 21.0, "mean_absolute_difference_in_changes_between_members_as_percent_of_their_mean_size": 66.5}, "HSE06 against r²SCAN+rVV10": {"on_each_member's_sign": {"agree": 2, "disagree": 0}, "on_each_pair's_order": {"agree": 1, "disagree": 0}, "mean_difference": -127.0, "mean_absolute_difference_as_percent_of_the_mean_size": 42.9, "mean_absolute_difference_in_changes_between_members_as_percent_of_their_mean_size": 35.5}}}, {"quantity": "the defect-pyrochlore phase's energy over the perovskite one's, in meV per formula unit", "methods_and_checks": ["DFT in VASP at 0 K, in small ordered cells, from structures that the learned potential PET-MAD proposed. Each functional has its own relaxations, but for HSE06, which is on the r²SCAN+rVV10 structures. For such cells it has no check against measurements."], "members": [{"member": "Al", "note": "The defect-pyrochlore cell is at the edge of what counts as that phase, since in r²SCAN+rVV10, PBEsol and the LDA its bonds or its shape have changed by more than the search itself allowed.", "r²SCAN+rVV10": 550.4, "PBEsol": 540.1, "LDA": 647.7, "HSE06": 335.1}, {"member": "Sc", "note": "The perovskite cell ends in another form in the LDA than in r²SCAN+rVV10 and PBEsol, so their values are for different structures, in which some distances differ by about 0.6 Å or more, even at one volume. The defect-pyrochlore cell is partly rebuilt, since its framework has 2 bonds that the ideal phase lacks. The defect-pyrochlore cell is at the edge of what counts as that phase, since in r²SCAN+rVV10, PBEsol and the LDA its bonds or its shape have changed by more than the search itself allowed.", "r²SCAN+rVV10": 577.2, "PBEsol": 561.9, "LDA": 629.8, "HSE06": 457.5}], "agreement": {"margin": 1.5, "all methods": {"on_each_member's_sign": {"agree": 2, "disagree": 0}, "on_each_pair's_order": {"agree": 0, "disagree": 1}}, "PBEsol against r²SCAN+rVV10": {"on_each_member's_sign": {"agree": 2, "disagree": 0}, "on_each_pair's_order": {"agree": 1, "disagree": 0}, "mean_difference": -12.8, "mean_absolute_difference_as_percent_of_the_mean_size": 2.3, "mean_absolute_difference_in_changes_between_members_as_percent_of_their_mean_size": 18.7}, "LDA against r²SCAN+rVV10": {"on_each_member's_sign": {"agree": 2, "disagree": 0}, "on_each_pair's_order": {"agree": 0, "disagree": 1}, "mean_difference": 74.9, "mean_absolute_difference_as_percent_of_the_mean_size": 13.3, "mean_absolute_difference_in_changes_between_members_as_percent_of_their_mean_size": 166.8}, "HSE06 against r²SCAN+rVV10": {"on_each_member's_sign": {"agree": 2, "disagree": 0}, "on_each_pair's_order": {"agree": 1, "disagree": 0}, "mean_difference": -168.0, "mean_absolute_difference_as_percent_of_the_mean_size": 29.7, "mean_absolute_difference_in_changes_between_members_as_percent_of_their_mean_size": 356.7}}}]}